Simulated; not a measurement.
{"film": "amorphous In–Ga oxide (In:Ga = 3:1)", "defect": "one H in an oxygen vacancy", "series": "Single H atoms in oxygen vacancies in amorphous In–Ga oxide (In:Ga = 3:1), from site to site", "method": "Plane-wave PAW DFT in our DFT code, at the one k-point (¼, ¼, ¼) and at the film's own fixed lattice. r²SCAN found the structures, with the middle of a smooth cutoff at 330 eV in the searches and then at 540 eV. HSE06, DD-PBE0 and HISS are single points at those structures, at 510 eV. DD-PBE0 has 1/ε∞ = 0.255 of exact exchange, by the film's calculated ε∞, and HISS is a double range-separated hybrid. An even number of electrons was relaxed without spin, and then tested for a lower magnetic state in r²SCAN, but in the hybrids only at saddles with a narrow gap. \"HSE06, relaxed\" is no single point, but has each structure converged again in HSE06. At each charge DFT relaxed starting structures about the site, and for a full shell that stayed there a learned potential proposed more. The lowest form at the site was taken, which needn't be the lowest in the cell. Where hops were searched, it then settled, step by step, into any lower minimum that it reaches with its electrons kept, either over less than 0.2 eV or, if that minimum is no hop away, by a way no higher than its lowest hop. Values are for the settled form unless they say otherwise. Only forms with the H on metal were searched, and a hydroxyl beside trapped electrons may lie lower. Further electrons count as the defect's if a metal within 4.2 Å of the H has a good share of them, so their trap may be a new bond beside it. Some starts at −1 moved metals or an O by 1 to 3 Å to make room for one, and how fast such a form arises is unknown. The learned potential followed up only the first round of those starts, and only where that gave a new or lower form. A hop moves an O or H by over 1.5 Å to another site, or changes what an H is bonded to. It keeps any trapped electrons at every minimum and saddle on its way, and in r²SCAN has a barrier back of at least 0.15 eV. Its barrier is r²SCAN's highest saddle over the start, with no zero-point energy or correction for images. Where it has several, those within 0.1 eV of that one were tested too, and some lower ones, as where its prefactor is large. Its rate adds the waiting time over any of them that lengthens the wait by a quarter or more in some method. An untested one may still be the slowest. A rate is along that one way, and counts no time in any minimum but the start. A hop's end may fall further. A single hop may be undone, so these aren't the activation energies of diffusion. Climbing-image nudged elastic bands (NEBs) ran towards the likeliest neighbouring minima. A saddle was sought at each hump, and any that converged was relaxed down both sides, until saddles, or NEBs with no hump, joined the two ends, or a few rounds had run. The lowest hops found are given, with each sort of end in turn. Rates are from harmonic transition-state theory with quantum modes and no thermal expansion, times Skodje and Truhlar's tunnelling factor for a parabolic barrier. A prefactor is one saddle's rate divided by exp(−barrier/kT), so it includes the zero-point energy, which the barrier leaves out. Every method's rate has r²SCAN's prefactor, in which any other mode within 15 cm⁻¹ of zero counts as 15. The modes are the whole cell's, at the lower cutoff. Structures and charges are r²SCAN's. In, Ga and Zn count as bonded to O within 2.65, 2.35 and 2.5 Å, and to H within 2.45, 2.2 and 2.25. A bond to O is broken or made if it passes that by 0.15 Å on both sides. Coordinates are in Å from the O, the vacant site, the H or the middle of two H.", "film's_making": "The film is modelled by 8 cubic, periodic and stoichiometric cells of 180 atoms, with no surface and no hydrogen of their own. A learned potential cooled each from a melt, at 10 K/ps from 1,900 to 700 K, at no pressure. r²SCAN relaxed the cells to zero pressure, though a cube keeps a shear stress of about 1 GPa, and aged them: it put a vacancy (neutral, and +2) or a proton at each O, or a hydride beside each metal atom, relaxed, undid that and relaxed again, and kept any form that was over 0.04 eV lower with no O–O or metal–metal bond. A wider search can still find lower ones. A sputtered or ALD film isn't made so, and its structure may differ.", "known_errors": "At 34 sites r²SCAN's search was repeated with twice the effort and another seed. Of their 50 lowest barriers, 37 stayed within 0.05 eV. The rest moved by a median of 24%, and three several-fold, mostly as the defect began in another form. At the full cutoff and with opposite finite differences, 12 hops' r²SCAN prefactors moved by 0.08 of a decade (root mean square; 20%), but the harmonic approximation itself wasn't tested. Converged again in cells eight times as large, in r²SCAN at the lower cutoff, 61 barriers moved by 0.10 eV (root mean square; 12% of their mean), and most where the defect rearranges the film widely. Nine more had saddles whose filled level lay over r²SCAN's conduction edge or within 0.3 eV of it, and at least four of those ionised. Even with their electrons kept at the defect, the nine fell by 25% on average (17% in HSE06 at those structures), and two by over 75%. At the same structures, 31 r²SCAN barriers differed in VASP by 0.05 eV (root mean square; 6%). Against the RPA at the same structures, 36 barriers of defects with H were on average 12% lower in r²SCAN, and 7 to 8% in HSE06 and DD-PBE0, while HISS's scattered by 12%. For 24 of bare vacancies, the root mean square difference was 5% in HSE06 and DD-PBE0, 10% in r²SCAN and 14% in HISS.", "lab_check": "We found no measured barrier or rate that is known to be this defect's, so these values are unchecked. Models of films' anneals and transistors' drift that were built on like calculations have missed their tests against measurements.", "cell": {"atoms": "In54 Ga18 O108", "side_Å": 13.35, "film's_density_g/cm³": 6.51}, "site": "cell 3, site 144 (In2Ga), an O that was chosen at random, apart from its cell's others", "charges": [{"charge": "+1", "start": {"vacant_O_site_in_the_perfect_film": {"its_metals_(and_how_many_O_each_has)": "Ga at 1.82 Å (4 O), In at 2.23 Å (5 O), In at 2.24 Å (5 O)", "Bader_charge_e": -1.3, "electron's_potential_energy_over_the_mean_at_O_eV": -0.15}, "hydrogen_is": "H on metal", "hydrogen": [{"nearest_O_Å": 2.709, "its_metals": "Ga at 1.57 Å (3 O)", "Bader_charge_e": -0.42}]}, "search": "56 relaxations at neighbouring places, 31 NEBs and 45 saddles", "ionising": "It can give electrons to the conduction band, as it becomes a hydroxyl. In r²SCAN the lowest such way found has its top 2.92 eV over the start. That is only an upper bound, and has no rate, since the band lies well over its true edge at this k-point.", "hops": [{"hop": "from H on metal to a hydroxyl", "saddles_on_the_way": 2, "H_moves_Å": [1.08], "film's_change": {"furthest_move": "In by 1.46 Å", "move_over_0.5_Å": "3 In and 1 O", "bonds_broken": "4 In–O", "bonds_made": "5 In–O"}, "saddle": {"its_unstable_mode_moves_most": "H", "hydrogen": [{"nearest_O_Å": 1.348, "next_O_Å": 2.87, "between_those_O_Å": 2.74, "nearest_O's_metals": "Ga at 1.87 Å (4 O), In at 2.15 Å (4 O), In at 2.60 Å (6 O)", "its_metals": "Ga at 1.87 Å (3 O)", "Bader_charge_e": 0.06}], "atoms_within_3.5_Å_of_the_moving_H_xyz": "H 0.00 0.00 0.00; O -1.01 0.87 0.21; Ga 1.64 -0.88 0.18; Ga -0.44 2.30 -0.86; In -0.71 -0.76 -2.31; In -1.20 0.37 2.29; O -0.57 1.37 -2.46; O -2.37 -1.53 -1.13; O 2.85 -0.01 1.34; O 1.32 2.84 -0.70; O -2.68 -0.91 1.66; O 1.78 -2.58 1.19; O 0.46 -0.19 3.34; O 2.84 -1.52 -1.16; In -3.45 0.12 -0.29", "imaginary_wavenumber_cm⁻¹": 1283}, "end": {"hydrogen_is": "a hydroxyl", "hydrogen": [{"nearest_O_Å": 0.993, "next_O_Å": 2.74, "between_those_O_Å": 2.82, "nearest_O's_metals": "Ga at 1.91 Å (4 O), In at 2.28 Å (5 O)", "Bader_charge_e": 0.5}], "trapped_electrons": {"of_the_highest_filled_level": "Ga with 3 O has 22% (and gains 0.81 e), In with 4 O has 9% (and gains 0.29 e)", "closest_of_those_metals": "Ga–In at 3.13 Å, against 3.49 in the perfect film"}}, "end_over_the_start_eV": {"r²SCAN": 0.56, "HSE06": 0.69, "DD-PBE0": 0.71, "HISS": 1.11, "HSE06, relaxed": 0.69}, "barrier_eV": {"r²SCAN": 1.0, "HSE06": 1.23, "DD-PBE0": 1.25, "HISS": 1.68, "HSE06, relaxed": 1.23}, "barrier's_range_across_methods": {"eV": 0.68, "percent_of_their_mean": 53}, "zero-point_change_eV": -0.14, "rates": {"100 °C": {"prefactor_THz": 4400.0, "log10_of_the_rate_per_second": {"r²SCAN": 2.1, "HSE06": -1.0, "DD-PBE0": -1.3, "HISS": -7.0, "HSE06, relaxed": -1.0}, "range_in_decades": 9.1, "H's_rate_over_D's": 4.0}, "250 °C": {"prefactor_THz": 1100.0, "log10_of_the_rate_per_second": {"r²SCAN": 5.4, "HSE06": 3.1, "DD-PBE0": 2.9, "HISS": -1.1, "HSE06, relaxed": 3.2}, "range_in_decades": 6.5, "H's_rate_over_D's": 2.3}, "400 °C": {"prefactor_THz": 590.0, "log10_of_the_rate_per_second": {"r²SCAN": 7.3, "HSE06": 5.5, "DD-PBE0": 5.4, "HISS": 2.2, "HSE06, relaxed": 5.6}, "range_in_decades": 5.1, "H's_rate_over_D's": 1.9}}}, {"hop": "from H on metal to a hydroxyl", "saddles_on_the_way": 1, "H_moves_Å": [1.68], "film's_change": {"furthest_move": "In by 0.43 Å"}, "saddle": {"its_unstable_mode_moves_most": "H", "hydrogen": [{"nearest_O_Å": 1.369, "next_O_Å": 2.74, "between_those_O_Å": 2.84, "nearest_O's_metals": "In at 2.09 Å (4 O), In at 2.21 Å (5 O), In at 2.27 Å (6 O)", "its_metals": "Ga at 1.96 Å (3 O)", "Bader_charge_e": 0.07}], "atoms_within_3.5_Å_of_the_moving_H_xyz": "H 0.00 0.00 0.00; O -1.24 -0.19 -0.56; Ga 1.93 -0.04 0.36; In -0.35 0.16 -2.42; In -0.58 1.32 2.16; O -1.14 2.45 0.49; O -2.24 0.08 1.86; In -2.43 -1.61 0.64; O 0.55 -2.95 -0.67; O 2.23 -1.74 1.33; In -2.89 1.32 -0.22; O -0.22 2.32 -2.33; O 3.15 -0.51 -1.06; Ga -0.13 3.33 -0.77", "imaginary_wavenumber_cm⁻¹": 1393}, "end": {"hydrogen_is": "a hydroxyl", "hydrogen": [{"nearest_O_Å": 0.983, "next_O_Å": 2.39, "between_those_O_Å": 2.66, "nearest_O's_metals": "In at 2.16 Å (4 O), In at 2.28 Å (5 O), In at 2.30 Å (6 O)", "Bader_charge_e": 0.53}], "trapped_electrons": {"of_the_highest_filled_level": "Ga with 3 O has 25% (and gains 0.86 e), In with 4 O has 7% (and gains 0.24 e)", "closest_of_those_metals": "Ga–In at 3.08 Å, against 3.36 in the perfect film"}}, "end_over_the_start_eV": {"r²SCAN": 0.55, "HSE06": 0.55, "DD-PBE0": 0.57, "HISS": 0.83, "HSE06, relaxed": 0.56}, "barrier_eV": {"r²SCAN": 1.16, "HSE06": 1.26, "DD-PBE0": 1.28, "HISS": 1.57, "HSE06, relaxed": 1.27}, "barrier's_range_across_methods": {"eV": 0.41, "percent_of_their_mean": 31}, "zero-point_change_eV": -0.09, "rates": {"100 °C": {"prefactor_THz": 440.0, "log10_of_the_rate_per_second": {"r²SCAN": -1.1, "HSE06": -2.3, "DD-PBE0": -2.6, "HISS": -6.6, "HSE06, relaxed": -2.5}, "range_in_decades": 5.5, "H's_rate_over_D's": 5.5}, "250 °C": {"prefactor_THz": 93.0, "log10_of_the_rate_per_second": {"r²SCAN": 2.8, "HSE06": 1.9, "DD-PBE0": 1.7, "HISS": -1.2, "HSE06, relaxed": 1.8}, "range_in_decades": 3.9, "H's_rate_over_D's": 2.5}, "400 °C": {"prefactor_THz": 53.0, "log10_of_the_rate_per_second": {"r²SCAN": 5.0, "HSE06": 4.3, "DD-PBE0": 4.2, "HISS": 1.9, "HSE06, relaxed": 4.2}, "range_in_decades": 3.1, "H's_rate_over_D's": 2.0}}}, {"hop": "H moves among the metals", "saddles_on_the_way": 1, "H_moves_Å": [3.6], "film's_change": {"furthest_move": "In by 0.66 Å", "move_over_0.5_Å": "1 In, 1 O and 1 Ga", "bonds_broken": "2 In–O", "bonds_made": "1 In–O"}, "saddle": {"its_unstable_mode_moves_most": "H", "hydrogen": [{"nearest_O_Å": 2.398, "its_metals": "In at 1.79 Å (4 O)", "Bader_charge_e": -0.36}], "atoms_within_3.5_Å_of_the_moving_H_xyz": "H 0.00 0.00 0.00; In -0.12 1.77 -0.22; O 0.24 -2.38 -0.15; O -2.12 0.94 -0.77; O 1.71 1.54 0.89; In 0.28 0.23 2.75; In -1.93 -0.86 -1.83; O 1.72 -1.19 1.95; O 2.65 -0.82 -1.00; In -2.73 0.00 1.16; O -0.99 -1.49 2.44; O -1.56 1.32 2.34; Ga 0.37 -2.61 1.73; Ga 1.62 -2.39 -1.33; O -2.75 -1.85 0.04; O -1.07 0.44 -3.21; In 3.29 0.05 1.05", "imaginary_wavenumber_cm⁻¹": 288}, "end": {"hydrogen_is": "H on metal", "hydrogen": [{"nearest_O_Å": 2.433, "its_metals": "In at 1.88 Å (4 O), In at 1.91 Å (5 O)", "Bader_charge_e": -0.43}]}, "end_over_the_start_eV": {"r²SCAN": 2.14, "HSE06": 2.1, "DD-PBE0": 2.1, "HISS": 2.17, "HSE06, relaxed": 2.11}, "barrier_eV": {"r²SCAN": 2.43, "HSE06": 2.4, "DD-PBE0": 2.4, "HISS": 2.52, "HSE06, relaxed": 2.41}, "barrier's_range_across_methods": {"eV": 0.12, "percent_of_their_mean": 5}, "zero-point_change_eV": -0.03, "rates": {"100 °C": {"prefactor_THz": 19.0, "log10_of_the_rate_per_second": {"r²SCAN": -19.5, "HSE06": -19.1, "DD-PBE0": -19.2, "HISS": -20.8, "HSE06, relaxed": -19.2}, "range_in_decades": 1.6, "H's_rate_over_D's": 1.6}, "250 °C": {"prefactor_THz": 16.0, "log10_of_the_rate_per_second": {"r²SCAN": -10.1, "HSE06": -9.9, "DD-PBE0": -9.9, "HISS": -11.1, "HSE06, relaxed": -10.0}, "range_in_decades": 1.2, "H's_rate_over_D's": 1.5}, "400 °C": {"prefactor_THz": 15.0, "log10_of_the_rate_per_second": {"r²SCAN": -5.0, "HSE06": -4.8, "DD-PBE0": -4.8, "HISS": -5.7, "HSE06, relaxed": -4.8}, "range_in_decades": 0.9, "H's_rate_over_D's": 1.4}}}]}], "note_on_the_runs": "A run of rough relaxations has up to four, with the time of all and the steps of the longest.", "run_times": ["rough r²SCAN relaxations of a search, in our DFT code, 18 runs (180 atoms): 266 to 631 s each on 8 vCPUs (AMD EPYC, Intel Xeon).", "rough r²SCAN bands, with their saddles and descents, in our DFT code, 31 runs (180 atoms): 365 to 1,465 s each on 8 vCPUs (AMD EPYC, Intel Xeon).", "r²SCAN saddle search and single point, in our DFT code, 4 runs (180 atoms): 278 to 522 s each on 8 vCPUs (AMD EPYC, Intel Xeon).", "single points in HSE06, DD-PBE0, HISS, with the search for lower states, in our DFT code, 6 runs (180 atoms): 44 to 57 s each on one H100.", "HSE06 saddle search and single point, in our DFT code, 3 runs (180 atoms): 34 to 37 s each on one H100.", "r²SCAN relaxation and single point, in our DFT code, 3 runs (180 atoms): 184 to 233 s each on 8 vCPUs (AMD EPYC).", "HSE06 relaxation and single point, in our DFT code, 3 runs (180 atoms): 23 to 28 s each on one H100.", "the whole cell's rough r²SCAN force constants, by finite differences, in our DFT code, 4 runs (180 atoms): 221 to 241 s each on one H100."]}